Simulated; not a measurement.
{"subject": "a clean grain boundary", "material": "CuAl2 (θ phase)", "boundary": "(111)[1-10] symmetric tilt boundary", "method": "Plane-wave PAW DFT in our DFT code, at 0 K, without vibrations or spin–orbit coupling. The cell is a periodic bicrystal of 108 atoms, with two equivalent boundaries about 14 Å apart. r²SCAN relaxed its atoms (to 0.01 eV/Å, from a shaken start in place of the program's test for saddles) and its third vector, with the other two held at r²SCAN's bulk lattice. The boundary's energy is the bicrystal's excess over the perfect crystal, on the same k-points in the plane. The work of separation is the energy to part one boundary into two faces in the same repeat, so it has no plastic work and no larger reconstruction. The faces are as the cut leaves them, and may keep part of the boundary. r²SCAN relaxed the faces on a coarser mesh, and their energy is on the bicrystal's. The values in PBEsol and RPBE are single points on r²SCAN's structures, scaled evenly to each method's own bulk volume. The bicrystal's mesh has 64 k-points, a Gaussian smearing of 0.15 eV is extrapolated to none, and the smooth cutoff's middle is 450 eV in r²SCAN, 450 eV in PBEsol and 450 eV in RPBE. The search for lower electronic states was on for these energies.", "search": "Potentials only proposed the structures. 3,899 trials, many with annealing, varied the grains' slide and the boundary's number of atoms, in repeats of up to 2 coincidence cells, at the crystal's own composition. Most ran on the learned potential NEP89, and the learned potential PET-MAD ranked the best. The first two searches, which were independent, did not end on the same energy. r²SCAN relaxed 5 candidates, and this is the lowest that ended soundly, or the simplest within 0.003 J/m² plus 0.7% of it. The cut is the weakest that the potential found among 100 flat and wavy ones, with the two weakest compared in r²SCAN.", "lab_check": "Our energies of conducting compounds' boundaries have no lab check, as we found no usable measurement.", "our_tests": "These are of samples from all our crystals. Of 62 boundaries searched again, about three times as long and from other seeds, 4 fell by 3 to 5% in energy and no other by over 1%. In 30, grains 1.7 times as thick changed the energy by 1.3% on average (at most 6.5%), and the excess volume by 0.03 Å (10% of its mean). Relaxing 13 again, with no symmetry and the program's own tolerances and test for saddles, left 12 within 0.5%, while one grain of the other transformed. On six, VASP's r²SCAN was within 3% of our DFT code's in the work of separation, and in the energy within 4%, or 0.003 J/m² for a twin of 0.02.", "doubts": ["Its work of separation is an upper bound, as a larger repeat or a further search may find a weaker cut.", "Some of these results are doubtful; see the notes after them."], "geometry": {"relation": "The upper grain is the lower one turned by 180° about the boundary's normal.", "disorientation_deg": 83, "lower_grain's_directions": {"x": "[1-10]", "y": "[11-2]"}, "r²SCAN_lattice_constants_A": [6.001, 6.001, 4.8], "in_series": ["symmetric tilt about [1-10], at 97° (the tilt angle, which is 0° on (001))", "twins by 180° about the boundary's normal"]}, "boundary_energy_J_m2": {"r²SCAN": 0.449, "PBEsol": 0.479, "RPBE": 0.387}, "work_of_separation_J_m2": {"r²SCAN": 2.24, "PBEsol": 2.4, "RPBE": 1.8}, "agreement": "The methods agree on the sign of the boundary's energy, and span 20% of r²SCAN's value. The methods agree on the sign of the work of separation, and span 27% of r²SCAN's value.", "r²SCAN_form": {"about": "A bond joins unlike atoms within 3.2 Å, so any between like atoms go uncounted. An atom is disturbed if its nearest shells, of twelve or more atoms, lie, as a root mean square, over a tenth of the shortest bond from their places in either grain. A hole's radius is the distance from its middle to the nearest nucleus. Counts are for one boundary.", "excess_volume_A3_per_A2": 0.04, "repeat_in_coincidence_cells": 1, "repeat's_area_A2": 54.4, "the_boundary's_plane_is": "no mirror or glide plane", "disturbed_atoms_per_nm2": 44.1, "net_bonds_missing_per_nm2": 3.7, "bonds_cut_in_separation_per_nm2": 20.2, "shortest_distances_A": {"bicrystal": {"Al–Al": 2.62, "Al–Cu": 2.36, "Cu–Cu": 2.39}, "bulk": {"Al–Al": 2.7, "Al–Cu": 2.56, "Cu–Cu": 2.4}}, "roomiest_hole's_radius_A": {"bicrystal": 2.11, "bulk": 1.85}}, "r²SCAN_sites": {"about": "The 12 most disturbed of the boundary's unlike sites, and then the bulk's.", "columns": ["element", "height_over_the_boundary_A", "in_each_repeat", "bonds", "shortest_bond_A", "mean_bond_A", "voronoi_volume_A3"], "rows": [["Cu", 0.7, 1, 8, 2.47, 2.63, 13.6], ["Al", -0.27, 1, 4, 2.47, 2.59, 14.5], ["Al", -0.82, 1, 2, 2.41, 2.47, 15.1], ["Cu", -0.66, 1, 7, 2.36, 2.5, 12.1], ["Al", 0.01, 1, 4, 2.49, 2.6, 16.2], ["Al", 1.19, 1, 4, 2.36, 2.52, 14.6], ["Al", -1.43, 1, 2, 2.51, 2.53, 17.7], ["Al", -0.97, 1, 5, 2.43, 2.48, 14.4], ["Cu", 0.84, 1, 8, 2.47, 2.61, 13.4], ["Cu", 1.03, 1, 8, 2.41, 2.55, 12.2], ["Al", -1.92, 1, 4, 2.51, 2.61, 15.5], ["Al", -1.37, 1, 4, 2.55, 2.58, 16.0], ["Cu", "bulk", null, 8, 2.56, 2.56, 12.1], ["Al", "bulk", null, 4, 2.56, 2.56, 15.6]]}, "r²SCAN_other_forms": [{"repeat_in_coincidence_cells": 1, "boundary_energy_J_m2": 0.46, "excess_volume_A3_per_A2": 0.02}, {"repeat_in_coincidence_cells": 1, "boundary_energy_J_m2": 0.482, "excess_volume_A3_per_A2": 0.06}], "r²SCAN_structure": {"about": "The relaxed bicrystal, in Cartesian Å. One boundary lies at z = 14.34, and the other at about 0.", "cell": [[4.244, -6.407, 0.0], [4.244, 6.407, 0.0], [0.0, 0.0, 28.688]], "atoms": ["Al 5.74 1.65 0.01", "Cu 3.88 -4.90 0.70", "Cu 5.17 4.02 0.84", "Cu 5.27 -2.43 1.03", "Al 7.37 -0.89 1.19", "Al 3.13 2.40 1.23", "Al 1.64 -0.07 1.61", "Al 4.37 -0.18 1.82", "Al 3.09 -2.79 2.40", "Cu 5.24 2.17 2.52", "Cu 5.30 -4.20 2.65", "Al 7.40 0.93 3.07", "Al 4.57 4.48 3.35", "Al 6.07 -1.93 3.43", "Al 3.15 1.79 3.99", "Cu 5.24 0.39 4.16", "Cu 1.05 0.37 4.20", "Al 3.14 -1.02 4.39", "Al 6.01 2.66 4.97", "Al 4.49 -3.75 5.02", "Al 7.39 -0.03 5.61", "Cu 5.27 -1.43 5.76", "Cu 1.03 -1.44 5.76", "Al 3.15 3.57 5.99", "Al 4.51 0.88 6.56", "Al 1.80 0.86 6.58", "Al 3.15 -1.84 7.12", "Cu 5.27 3.17 7.35", "Cu 5.28 -3.24 7.36", "Al 3.15 -4.64 7.60", "Al 6.05 -0.93 8.14", "Al 4.52 5.46 8.17", "Al 3.15 2.78 8.72", "Cu 5.27 1.38 8.95", "Cu 1.02 1.35 8.97", "Al 3.14 -0.04 9.12", "Al 4.48 -2.73 9.70", "Al 6.02 3.69 9.74", "Al 7.38 0.96 10.36", "Cu 5.28 -0.44 10.50", "Cu 1.02 -0.46 10.59", "Al 3.18 4.57 10.71", "Al 1.84 1.88 11.29", "Al 4.57 1.90 11.33", "Al 3.17 -1.01 11.69", "Cu 5.28 -2.27 12.05", "Cu 5.31 4.13 12.30", "Al 3.23 -3.73 12.42", "Al 5.97 -0.01 12.91", "Al 0.24 0.08 12.98", "Al 3.06 3.94 13.37", "Al 3.17 0.88 13.53", "Cu 5.38 -4.04 13.68", "Al 5.35 2.33 14.07", "Al 2.75 -1.65 14.36", "Cu 4.60 4.90 15.05", "Cu 3.31 -4.02 15.19", "Cu 3.21 2.43 15.38", "Al 1.12 0.89 15.53", "Al 5.36 -2.40 15.58", "Al 6.85 0.07 15.95", "Al 4.11 0.18 16.17", "Al 5.40 2.79 16.74", "Cu 3.25 -2.17 16.86", "Cu 3.19 4.20 17.00", "Al 1.09 -0.93 17.41", "Al 3.91 -4.48 17.70", "Al 2.41 1.93 17.77", "Al 5.34 -1.79 18.33", "Cu 3.25 -0.39 18.51", "Cu 7.43 -0.37 18.54", "Al 5.34 1.02 18.73", "Al 2.47 -2.66 19.31", "Al 3.99 3.75 19.36", "Al 1.09 0.03 19.95", "Cu 3.22 1.43 20.11", "Cu 7.46 1.44 20.11", "Al 5.33 -3.57 20.34", "Al 3.98 -0.88 20.90", "Al 6.69 -0.86 20.92", "Al 5.33 1.84 21.47", "Cu 3.21 -3.17 21.70", "Cu 3.21 3.24 21.71", "Al 5.34 4.64 21.94", "Al 2.44 0.93 22.48", "Al 3.97 -5.46 22.52", "Al 5.33 -2.78 23.07", "Cu 3.21 -1.38 23.29", "Cu 7.47 -1.35 23.32", "Al 5.35 0.04 23.46", "Al 4.01 2.73 24.04", "Al 2.47 -3.69 24.09", "Al 1.10 -0.96 24.70", "Cu 3.21 0.44 24.84", "Cu 7.47 0.46 24.94", "Al 5.31 -4.57 25.05", "Al 6.65 -1.88 25.63", "Al 3.92 -1.90 25.67", "Al 5.32 1.01 26.04", "Cu 3.21 2.27 26.40", "Cu 3.18 -4.13 26.65", "Al 5.26 3.73 26.77", "Al 2.52 0.01 27.25", "Al 8.25 -0.08 27.32", "Al 5.43 -3.94 27.72", "Al 5.31 -0.88 27.87", "Cu 3.11 4.04 28.02", "Al 3.14 -2.33 28.42"]}, "notes_on_the_results": {"doubts": ["Few or none of the search's random starts led straight to this form, so a lower one may well exist.", "These k-points put a normal stress of 0.3 GPa on the perfect crystal, so the excess volume may be a few hundredths of an Å off."]}, "run_times": ["search for the boundary's low forms, on the learned potential NEP89 (in LAMMPS) and the learned potential PET-MAD, 4 runs: 1,024 to 1,618 s each on 16 vCPUs (AMD EPYC).", "r²SCAN relaxation of the bulk, in our DFT code (6 atoms): 121 s on 16 vCPUs (AMD EPYC).", "r²SCAN relaxation of one form of the boundary, with single points of it and of the perfect crystal, in our DFT code, 4 runs (90 to 108 atoms): 196 to 312 s each on 16 vCPUs (AMD EPYC).", "r²SCAN relaxation of one form of the boundary, with single points of it and of the perfect crystal, in our DFT code (192 atoms): 285 s on 32 vCPUs (AMD EPYC).", "r²SCAN single points of the bicrystal and the perfect crystal, in our DFT code (108 atoms): 356 s on 32 vCPUs (AMD EPYC).", "search for the weakest cut, on the learned potential PET-MAD (108 atoms): 107 s on 16 vCPUs (AMD EPYC).", "r²SCAN relaxation and single point of the cleaved cell, in our DFT code, 2 runs (108 atoms): 371 to 467 s each on 32 vCPUs (AMD EPYC).", "PBEsol relaxation of the bulk, in our DFT code (6 atoms): 106 s on 16 vCPUs (AMD EPYC).", "PBEsol single points of the bicrystal and the perfect crystal, in our DFT code (108 atoms): 268 s on 16 vCPUs (AMD EPYC).", "PBEsol single point of the cleaved cell, in our DFT code (108 atoms): 215 s on 32 vCPUs (AMD EPYC).", "RPBE relaxation of the bulk, in our DFT code (6 atoms): 94 s on 16 vCPUs (AMD EPYC).", "RPBE single points of the bicrystal and the perfect crystal, in our DFT code (108 atoms): 328 s on 16 vCPUs (AMD EPYC).", "RPBE single point of the cleaved cell, in our DFT code (108 atoms): 211 s on 32 vCPUs (AMD EPYC).", "r²SCAN single points of the bicrystal and the perfect crystal, in our DFT code, 2 runs (90 to 96 atoms): 445 to 448 s each on 16 vCPUs (AMD EPYC)."]}